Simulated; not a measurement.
{"series": "Ordered monolayers: R = dodecyl; bare rutile SnO₂(110); 2.33 molecules per nm²", "what_changes": "the head", "about": "These values are gathered from the members' own records, and the series may have further members that aren't given here. A pair of members is compared in the methods that have both. The methods disagree on it if two put it in opposite orders, each by more than any stated margin, and it's otherwise too close to tell if one is within that margin. Signs are counted likewise. A percentage is null where the mean size is within the margin. Agreement between methods doesn't show that they're right.", "quantities": [{"quantity": "the energy of the equation, per molecule, in eV", "methods_and_checks": ["Plane-wave PAW DFT in VASP 6.6.1, at 0 K with no vibrations. rev-vdW-DF2 relaxed the structures, and r²SCAN+rVV10, optB88-vdW and BEEF-vdW are single points on those. These calculations missed our marks against measured monolayers, as their changes of work function are off by 69 to 87%, mostly too negative, and their energies are unchecked. A second, harder search of 55 random layers found a packing over 0.1 eV lower for 3 of them, by up to 0.3 eV (16%). It moved their changes of work function, which depend strongly on the packing, by about 0.14 eV (12%) on average, and by up to 1.6 eV."], "members": [{"member": "R–COOH → RCOO* + H*", "rev-vdW-DF2": -3.38, "r²SCAN+rVV10": -3.8, "optB88-vdW": -3.87, "BEEF-vdW": -2.98}, {"member": "R–NH₂ → RNH₂*", "rev-vdW-DF2": -2.88, "r²SCAN+rVV10": -3.12, "optB88-vdW": -3.35, "BEEF-vdW": -2.3}, {"member": "R–OH → RO* + H*", "rev-vdW-DF2": -2.74, "r²SCAN+rVV10": -3.0, "optB88-vdW": -3.2, "BEEF-vdW": -2.22}, {"member": "R–PO(OH)₂ → RPO₃H* + H*", "note": "Protons moved as it relaxed. In each cell the molecules have given 2 to the face, where by the equation they give 1. The values are of the relaxed structure.", "rev-vdW-DF2": -4.55, "r²SCAN+rVV10": -5.13, "optB88-vdW": -5.05, "BEEF-vdW": -3.84}, {"member": "R–SH → RS* + H*", "rev-vdW-DF2": -2.87, "r²SCAN+rVV10": -3.12, "optB88-vdW": -3.31, "BEEF-vdW": -2.32}, {"member": "R–SO₃H → RSO₃* + H*", "rev-vdW-DF2": -3.79, "r²SCAN+rVV10": -4.26, "optB88-vdW": -4.33, "BEEF-vdW": -3.36}], "agreement": {"margin": 0.1, "all methods": {"on_each_member's_sign": {"agree": 6, "disagree": 0}, "on_each_pair's_order": {"agree": 12, "disagree": 0, "too_close_to_tell": 3}}, "r²SCAN+rVV10 against rev-vdW-DF2": {"on_each_member's_sign": {"agree": 6, "disagree": 0}, "on_each_pair's_order": {"agree": 14, "disagree": 0, "too_close_to_tell": 1}, "mean_difference": -0.37, "mean_absolute_difference_as_percent_of_the_mean_size": 11.0, "mean_absolute_difference_in_changes_between_members_as_percent_of_their_mean_size": 20.5}, "optB88-vdW against rev-vdW-DF2": {"on_each_member's_sign": {"agree": 6, "disagree": 0}, "on_each_pair's_order": {"agree": 14, "disagree": 0, "too_close_to_tell": 1}, "mean_difference": -0.483, "mean_absolute_difference_as_percent_of_the_mean_size": 14.3, "mean_absolute_difference_in_changes_between_members_as_percent_of_their_mean_size": 5.2}, "BEEF-vdW against rev-vdW-DF2": {"on_each_member's_sign": {"agree": 6, "disagree": 0}, "on_each_pair's_order": {"agree": 12, "disagree": 0, "too_close_to_tell": 3}, "mean_difference": 0.532, "mean_absolute_difference_as_percent_of_the_mean_size": 15.8, "mean_absolute_difference_in_changes_between_members_as_percent_of_their_mean_size": 16.5}}}, {"quantity": "the change of work function, in eV", "methods_and_checks": ["Plane-wave PAW DFT in VASP 6.6.1, at 0 K with no vibrations. rev-vdW-DF2 relaxed the structures, and r²SCAN+rVV10, optB88-vdW and BEEF-vdW are single points on those. These calculations missed our marks against measured monolayers, as their changes of work function are off by 69 to 87%, mostly too negative, and their energies are unchecked. A second, harder search of 55 random layers found a packing over 0.1 eV lower for 3 of them, by up to 0.3 eV (16%). It moved their changes of work function, which depend strongly on the packing, by about 0.14 eV (12%) on average, and by up to 1.6 eV."], "members": [{"member": "R–COOH → RCOO* + H*", "rev-vdW-DF2": -1.95, "r²SCAN+rVV10": -2.03, "optB88-vdW": -1.95, "BEEF-vdW": -1.9}, {"member": "R–NH₂ → RNH₂*", "rev-vdW-DF2": -2.22, "r²SCAN+rVV10": -2.28, "optB88-vdW": -2.22, "BEEF-vdW": -2.2}, {"member": "R–OH → RO* + H*", "rev-vdW-DF2": -1.24, "r²SCAN+rVV10": -1.27, "optB88-vdW": -1.23, "BEEF-vdW": -1.18}, {"member": "R–PO(OH)₂ → RPO₃H* + H*", "note": "Protons moved as it relaxed. In each cell the molecules have given 2 to the face, where by the equation they give 1. The values are of the relaxed structure.", "rev-vdW-DF2": -1.25, "r²SCAN+rVV10": -1.27, "optB88-vdW": -1.24, "BEEF-vdW": -1.16}, {"member": "R–SH → RS* + H*", "rev-vdW-DF2": -1.16, "r²SCAN+rVV10": -1.15, "optB88-vdW": -1.16, "BEEF-vdW": -1.1}, {"member": "R–SO₃H → RSO₃* + H*", "rev-vdW-DF2": -1.22, "r²SCAN+rVV10": -1.26, "optB88-vdW": -1.22, "BEEF-vdW": -1.17}], "agreement": {"margin": 0.3, "all methods": {"on_each_member's_sign": {"agree": 6, "disagree": 0}, "on_each_pair's_order": {"agree": 8, "disagree": 0, "too_close_to_tell": 7}}, "r²SCAN+rVV10 against rev-vdW-DF2": {"on_each_member's_sign": {"agree": 6, "disagree": 0}, "on_each_pair's_order": {"agree": 8, "disagree": 0, "too_close_to_tell": 7}, "mean_difference": -0.0367, "mean_absolute_difference_as_percent_of_the_mean_size": 2.7, "mean_absolute_difference_in_changes_between_members_as_percent_of_their_mean_size": 7.7}, "optB88-vdW against rev-vdW-DF2": {"on_each_member's_sign": {"agree": 6, "disagree": 0}, "on_each_pair's_order": {"agree": 8, "disagree": 0, "too_close_to_tell": 7}, "mean_difference": 0.00333, "mean_absolute_difference_as_percent_of_the_mean_size": 0.2, "mean_absolute_difference_in_changes_between_members_as_percent_of_their_mean_size": 1.1}, "BEEF-vdW against rev-vdW-DF2": {"on_each_member's_sign": {"agree": 6, "disagree": 0}, "on_each_pair's_order": {"agree": 8, "disagree": 0, "too_close_to_tell": 7}, "mean_difference": 0.055, "mean_absolute_difference_as_percent_of_the_mean_size": 3.7, "mean_absolute_difference_in_changes_between_members_as_percent_of_their_mean_size": 5.2}}}]}